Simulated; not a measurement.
{"material": "Fm-3m TbN(100) on F-43m BP(110)", "family": "junctions of semiconductors and insulators", "design": {"substrate": "BP", "film": "TbN", "fit": 1}, "method": "One abrupt interface between two stoichiometric slabs in vacuum, at 0 K, with the film strained to the substrate. Indices are on the axes of each space group's standard setting. Each crystal was relaxed beforehand in r²SCAN+rVV10 in VASP. The learned potential PET-MAD ranked its faces and endings, and with D3 chose the arrangement, and but for magnetic metals and some other magnets set the film's thinning and inner displacements and each slab's far face, which DFT holds as they are. r²SCAN+rVV10 in our DFT code (PAW, 480 eV, dipole correction) relaxed up to 6 Å on each side of the interface, and the same atoms of each slab alone, for up to three pairs of endings. The values are those of the pair with the highest work of separation less the cost of its two cuts, which is the potential's less what the bare slabs gain in DFT. Band edges are those of the unstrained bulk crystals in HSE06, plus any spin–orbit shift from r²SCAN in VASP, lined up by the atoms' potentials in each slab's middle, and followed to the interface along any field there.", "check_against_measurements": {"summary": "The valence offsets were compared with published measurements on 103 pairs, whatever face was measured, and the conduction offsets on 40, many of them derived from measured gaps. They were 0.91 and 0.93 eV off (root mean square). Half of the valence offsets were within 0.38 eV, but 19 missed by over 1 eV, and the worst by 3.9 eV. Sorted afterwards, those with a face that is said to be made neutral by a partly filled plane, or with a warning of a field, did no better than predicting no change, and those with a gap of over 6 eV were about 1.2 eV off. The work and the dipole are unchecked. About a fifth of the library was added after this comparison: most of its magnets, ordered alloys and semimetals, every crystal of over 24 atoms, and those with Pr, Nd or a noble gas.", "properties": {"valence offset": {"bar": "missed, with a mean error in a change of 0.92 eV, against a bar of 0.35 and 1.76 for predicting no change", "least_change_taken_as_resolved": "0.95 eV"}, "conduction offset": {"bar": "missed, with a mean error in a change of 0.70 eV, against a bar of 0.35 and 1.42 for predicting no change", "least_change_taken_as_resolved": "0.95 eV"}}}, "known_limit": "Where our DFT code holds a lanthanide's 4f shell in the core, it uses pslibrary's PAW files with an added f projector. That projector was set by agreement with VASP, so a repeat in VASP isn't wholly independent. Our DFT code often warns that a k-mesh, which is shifted off Γ, lacks the crystal's symmetry. For 107 bulk crystals with that warning, the HSE06 gaps were within 0.1 eV of VASP's. Its effect on the slabs is untested.", "warnings": ["The 4f electrons of Tb are held in the core, as for a trivalent atom, by pslibrary's PAW files with an added f projector that was set by agreement with VASP.", "Nothing tests how far the two crystals would react in time, or whether this interface could be grown. Other faces, endings or oxygen contents can give very different values."], "caution": "Some of these results are doubtful; see the notes after them.", "substrate": {"formula": "BP", "space_group": "F-43m", "lattice_lengths_A": [4.527, 4.527, 4.527], "face": "(110)", "cells_in_the_ending": 1, "outer_planes_before_relaxing": "BP, BP at 1.6 Å", "on_the_relaxed_bare_face": "each element's outermost atom lies at a depth of 0.0 Å for P and 0.5 Å for B", "hse06_gap_eV": 1.95, "r2scan_rvv10_gap_without_spin_orbit_coupling_eV": 1.38, "spin_orbit_coupling_included": false, "bare_ionisation_energy_eV": 6.09, "bare_electron_affinity_eV": 4.14}, "film": {"formula": "TbN", "space_group": "Fm-3m", "lattice_lengths_A": [4.916, 4.916, 4.916], "face": "(100)", "cells_in_the_ending": 1, "outer_planes_before_relaxing": "TbN, TbN at 2.5 Å", "on_the_relaxed_bare_face": "each element's outermost atom lies at a depth of 0.0 Å for Tb and 0.1 Å for N", "note": "The lattice lengths are the unstrained crystal's, and the bare levels the strained film's.", "hse06_gap_eV": 0.73, "r2scan_rvv10_gap_without_spin_orbit_coupling_eV": 0.28, "spin_orbit_coupling_included": true, "bare_ionisation_energy_eV": 3.82, "bare_electron_affinity_eV": 3.09}, "fit": "6 cells of TbN(100) on 5 of BP(110), with [01-3] along [1-11], in 72.5 Å² and 248 atoms; the film is strained by +3.0% and −2.9% in the plane and +0.2% along its normal", "values": {"valence_offset_eV": 0.91, "conduction_offset_eV": -0.31, "work_of_separation_J_per_m2": 0.65, "shortest_distance_across_A": 2.95, "interface_dipole_eV": -1.36, "alignment": "straddling (type I), with the lower conduction edge in TbN and the higher valence edge in TbN"}, "standard_errors": {}, "definitions": {"valence_offset_eV": "The film's valence edge less the substrate's.", "conduction_offset_eV": "The film's conduction edge less the substrate's.", "work_of_separation_J_per_m2": "The energy to part the interface into two relaxed slabs, with the film still strained.", "shortest_distance_across_A": "The shortest distance between an atom of the substrate and one of the film.", "interface_dipole_eV": "How far joining raises the film's levels against the substrate's, from where a common vacuum level puts them."}, "search": ["the learned potential PET-MAD, with D3's dispersion, relaxed 32 placings, and has a work of separation of 0.98 J/m² for this one", "BP ends, before relaxing and in one cell of its face, in BP, BP at 1.6 Å", "TbN ends, before relaxing and in one cell of its face, in TbN, TbN at 2.5 Å", "the potential has no spin, and was given Y in place of Tb"], "other_endings": [], "bonding": "shortest distance across 2.95 Å (Tb–P, the film's atom first); contacts within 1.17 times their covalent radii and 0.7 Å of both atoms' shortest: Tb–P 9.7 per nm² at 2.95–3.48 Å", "structure": {"cell_A": [[-6.402, 4.527, 0.0], [-3.201, -9.054, 0.0], [0.0, 0.0, 57.6]], "symbols": "B P B P B P B P B P B P B P B P B P B P B P B P B P B P B P B P B P B P B P B P B P B P B P B P B P B P B P B P B P B P B P B P B P B P B P B P B P B P B P B P B P B P B P B P B P B P B P B P B P B P B P B P B P B P B P B P B P B P B P B P B P B P B P B P B P B P B P B P B P B P Tb N Tb N Tb N Tb N Tb N Tb N Tb N Tb N Tb N Tb N Tb N Tb N Tb N Tb N Tb N Tb N Tb N Tb N Tb N Tb N Tb N Tb N Tb N Tb N Tb N Tb N Tb N Tb N Tb N Tb N Tb N Tb N Tb N Tb N Tb N Tb N Tb N Tb N Tb N Tb N Tb N Tb N Tb N Tb N Tb N Tb N Tb N Tb N Tb N Tb N Tb N Tb N Tb N Tb N", "substrate_atoms": 140, "positions_from_the_learned_potential_A": [[-4.8, -2.5, 7.54], [-6.4, -3.44, 7.07], [-6.4, -4.52, 8.79], [-4.8, -1.1, 8.81], [-4.8, -2.26, 10.42], [-6.4, -3.4, 10.41], [-6.4, -4.53, 12.02], [-4.8, -1.13, 12.02], [-4.8, -2.26, 13.62], [-6.4, -3.4, 13.62], [-6.4, -4.53, 15.22], [-4.8, -1.13, 15.22], [-4.8, -2.26, 16.82], [-6.4, -3.4, 16.82], [-6.4, -4.53, 18.42], [-4.8, -1.13, 18.42], [-4.8, -2.26, 20.02], [-6.4, -3.4, 20.02], [-6.4, -4.53, 21.62], [-4.8, -1.13, 21.62], [-4.8, -2.26, 23.22], [-6.41, -3.39, 23.21], [-6.41, -4.53, 24.81], [-4.8, -1.14, 24.82], [-4.81, -2.28, 26.43], [-6.41, -3.37, 26.43], [-6.41, -4.75, 27.72], [-4.78, -1.15, 28.1], [-4.8, 2.03, 7.54], [-6.4, 1.09, 7.07], [-6.4, 0.0, 8.79], [-8.0, -5.63, 8.81], [-4.8, 2.26, 10.42], [-6.4, 1.13, 10.41], [-6.4, 0.0, 12.02], [-4.8, 3.4, 12.02], [-4.8, 2.26, 13.62], [-6.4, 1.13, 13.62], [-6.4, 0.0, 15.22], [-8.0, -5.66, 15.22], [-4.8, 2.26, 16.82], [-6.4, 1.13, 16.82], [-6.4, 0.0, 18.42], [-4.8, 3.4, 18.42], [-4.8, 2.26, 20.02], [-6.4, 1.13, 20.02], [-6.4, 0.0, 21.62], [-8.0, -5.66, 21.62], [-4.8, 2.26, 23.22], [-6.4, 1.13, 23.22], [-6.4, -0.0, 24.81], [-4.8, 3.39, 24.83], [-4.79, 2.26, 26.44], [-6.4, 1.16, 26.43], [-6.4, -0.2, 27.73], [-4.82, 3.37, 28.15], [-1.6, -2.5, 7.54], [-3.2, -3.44, 7.07], [-3.2, -4.52, 8.79], [-1.6, -1.1, 8.81], [-1.6, -2.26, 10.42], [-3.2, -3.4, 10.41], [-3.2, -4.53, 12.02], [-1.6, -1.13, 12.02], [-1.6, -2.26, 13.62], [-3.2, -3.4, 13.62], [-3.2, -4.53, 15.22], [-1.6, -1.13, 15.22], [-1.6, -2.26, 16.82], [-3.2, -3.4, 16.82], [-3.2, -4.53, 18.42], [-1.6, -1.13, 18.42], [-1.6, -2.26, 20.02], [-3.2, -3.4, 20.02], [-3.2, -4.53, 21.62], [-1.6, -1.13, 21.62], [-1.6, -2.26, 23.22], [-3.2, -3.39, 23.21], [-3.2, -4.53, 24.8], [-1.6, -1.14, 24.82], [-1.6, -2.27, 26.42], [-3.2, -3.38, 26.43], [-3.22, -4.76, 27.73], [-1.57, -1.18, 28.16], [-4.8, -7.02, 7.54], [-3.2, 1.09, 7.07], [-3.2, 0.0, 8.79], [-4.8, -5.63, 8.81], [-4.8, -6.79, 10.42], [-3.2, 1.13, 10.41], [-3.2, 0.0, 12.02], [-4.8, -5.66, 12.02], [-4.8, -6.79, 13.62], [-3.2, 1.13, 13.62], [-3.2, 0.0, 15.22], [-4.8, -5.66, 15.22], [-4.8, -6.79, 16.82], [-3.2, 1.13, 16.82], [-3.2, 0.0, 18.42], [-4.8, -5.66, 18.42], [-4.8, -6.79, 20.02], [-3.2, 1.13, 20.02], [-3.2, 0.0, 21.62], [-4.8, -5.66, 21.62], [-4.8, -6.79, 23.22], [-3.2, 1.13, 23.22], [-3.2, -0.01, 24.81], [-4.81, -5.65, 24.82], [-4.81, -6.78, 26.41], [-3.19, 1.16, 26.43], [-3.17, -0.21, 27.73], [-4.83, -5.72, 28.15], [-8.0, -2.5, 7.54], [-3.2, -7.97, 7.07], [-3.2, -9.05, 8.79], [-8.0, -1.1, 8.81], [-8.0, -2.26, 10.42], [-3.2, -7.93, 10.41], [0.0, 0.0, 12.02], [-8.0, -1.13, 12.02], [-8.0, -2.26, 13.62], [-3.2, -7.92, 13.62], [0.0, 0.0, 15.22], [-8.0, -1.13, 15.22], [-8.0, -2.26, 16.82], [-3.2, -7.92, 16.82], [0.0, 0.0, 18.42], [-8.0, -1.13, 18.42], [-8.0, -2.26, 20.02], [-3.2, -7.92, 20.02], [0.0, 0.0, 21.62], [-8.0, -1.13, 21.62], [-8.0, -2.26, 23.22], [-3.2, -7.92, 23.22], [-0.0, -0.0, 24.81], [-8.0, -1.13, 24.82], [-8.01, -2.26, 26.42], [-3.21, -7.88, 26.42], [-6.41, 4.33, 27.71], [-8.01, -1.17, 28.14], [-4.83, -0.68, 50.53], [-7.23, 0.07, 50.49], [-7.22, 0.07, 48.15], [-4.83, -0.68, 48.17], [-3.23, -3.7, 45.71], [-7.23, 0.07, 45.71], [-7.23, 0.07, 43.25], [-6.43, 2.34, 43.25], [-4.83, -0.68, 40.78], [-7.23, 0.07, 40.78], [-7.23, 0.07, 38.32], [-8.03, -2.19, 38.32], [-4.83, -0.68, 35.86], [-7.23, 0.07, 35.86], [-7.22, 0.08, 33.38], [-4.84, -0.68, 33.43], [-4.81, -0.69, 30.99], [-7.22, 0.13, 31.09], [-6.43, -5.21, 50.53], [-8.83, -4.46, 50.49], [-8.82, -4.46, 48.15], [-6.43, -5.21, 48.17], [-1.63, 0.83, 45.71], [-8.83, -4.45, 45.71], [-8.83, -4.45, 43.25], [-8.03, -2.19, 43.25], [-6.43, -5.21, 40.78], [-8.83, -4.45, 40.78], [-8.83, -4.45, 38.32], [-6.43, 2.34, 38.32], [-6.43, -5.21, 35.86], [-8.83, -4.45, 35.86], [-8.83, -4.46, 33.38], [-6.44, -5.22, 33.41], [-6.41, -5.24, 30.93], [-8.87, -4.43, 31.09], [-8.03, -2.19, 50.53], [-4.03, -5.96, 50.49], [-4.02, -5.97, 48.15], [-8.03, -2.19, 48.17], [-6.43, -5.21, 45.71], [-4.03, -5.96, 45.71], [-4.03, -5.96, 43.25], [-3.23, -3.7, 43.25], [-8.03, -2.19, 40.78], [-4.03, -5.96, 40.78], [-4.03, -5.96, 38.32], [-1.63, 0.83, 38.32], [-8.03, -2.19, 35.86], [-4.03, -5.96, 35.86], [-4.02, -5.97, 33.41], [-8.02, -2.19, 33.43], [-8.03, -2.21, 30.95], [-3.98, -5.95, 31.15], [-3.23, -3.7, 50.53], [-5.63, -2.95, 50.49], [-5.62, -2.95, 48.15], [-3.23, -3.7, 48.17], [-8.03, -2.19, 45.71], [-5.63, -2.94, 45.71], [-5.63, -2.94, 43.25], [-4.83, -0.68, 43.25], [-3.23, -3.7, 40.78], [-5.63, -2.94, 40.78], [-5.63, -2.94, 38.32], [-6.43, -5.21, 38.32], [-3.23, -3.7, 35.86], [-5.63, -2.94, 35.86], [-5.64, -2.95, 33.39], [-3.23, -3.7, 33.41], [-3.23, -3.7, 30.98], [-5.66, -3.0, 31.11], [-6.43, 2.33, 50.53], [-2.43, -1.44, 50.49], [-2.42, -1.44, 48.15], [-6.43, 2.34, 48.17], [-4.83, -0.68, 45.71], [-2.43, -1.44, 45.71], [-2.43, -1.44, 43.25], [-1.63, 0.83, 43.25], [-6.43, 2.34, 40.78], [-2.43, -1.44, 40.78], [-2.43, -1.44, 38.32], [-3.23, -3.7, 38.32], [-6.43, 2.34, 35.86], [-2.43, -1.44, 35.86], [-2.41, -1.44, 33.4], [-6.42, 2.34, 33.41], [-6.42, 2.35, 30.86], [-2.49, -1.42, 31.14], [-1.63, 0.82, 50.53], [-4.03, 1.58, 50.49], [-4.02, 1.58, 48.15], [-1.63, 0.83, 48.17], [-6.43, 2.34, 45.71], [-4.03, 1.58, 45.71], [-4.03, 1.58, 43.25], [-6.43, -5.21, 43.25], [-1.63, 0.83, 40.78], [-4.03, 1.58, 40.78], [-4.03, 1.58, 38.32], [-4.83, -0.68, 38.32], [-1.63, 0.83, 35.86], [-4.03, 1.58, 35.86], [-4.03, 1.58, 33.39], [-1.63, 0.83, 33.42], [-1.63, 0.84, 30.96], [-3.99, 1.55, 31.1]], "relaxed_positions_A": [[-4.8, -2.5, 7.54], [-6.4, -3.44, 7.07], [-6.4, -4.52, 8.79], [-4.8, -1.1, 8.81], [-4.8, -2.26, 10.42], [-6.4, -3.4, 10.41], [-6.4, -4.53, 12.02], [-4.8, -1.13, 12.02], [-4.8, -2.26, 13.62], [-6.4, -3.4, 13.62], [-6.4, -4.53, 15.22], [-4.8, -1.13, 15.22], [-4.8, -2.26, 16.82], [-6.4, -3.4, 16.82], [-6.4, -4.53, 18.42], [-4.8, -1.13, 18.42], [-4.8, -2.26, 20.02], [-6.4, -3.4, 20.02], [-6.4, -4.53, 21.62], [-4.8, -1.13, 21.62], [-4.8, -2.26, 23.22], [-6.4, -3.39, 23.22], [-6.41, -4.53, 24.82], [-4.8, -1.14, 24.84], [-4.8, -2.29, 26.44], [-6.41, -3.38, 26.45], [-6.42, -4.77, 27.73], [-4.78, -1.17, 28.11], [-4.8, 2.03, 7.54], [-6.4, 1.09, 7.07], [-6.4, 0.0, 8.79], [-8.0, -5.63, 8.81], [-4.8, 2.26, 10.42], [-6.4, 1.13, 10.41], [-6.4, 0.0, 12.02], [-4.8, 3.4, 12.02], [-4.8, 2.26, 13.62], [-6.4, 1.13, 13.62], [-6.4, 0.0, 15.22], [-8.0, -5.66, 15.22], [-4.8, 2.26, 16.82], [-6.4, 1.13, 16.82], [-6.4, 0.0, 18.42], [-4.8, 3.4, 18.42], [-4.8, 2.26, 20.02], [-6.4, 1.13, 20.02], [-6.4, 0.0, 21.62], [-8.0, -5.66, 21.62], [-4.8, 2.27, 23.23], [-6.4, 1.13, 23.22], [-6.4, -0.01, 24.82], [-4.8, 3.39, 24.84], [-4.8, 2.25, 26.44], [-6.4, 1.15, 26.44], [-6.41, -0.21, 27.77], [-4.83, 3.34, 28.14], [-1.6, -2.5, 7.54], [-3.2, -3.44, 7.07], [-3.2, -4.52, 8.79], [-1.6, -1.1, 8.81], [-1.6, -2.26, 10.42], [-3.2, -3.4, 10.41], [-3.2, -4.53, 12.02], [-1.6, -1.13, 12.02], [-1.6, -2.26, 13.62], [-3.2, -3.4, 13.62], [-3.2, -4.53, 15.22], [-1.6, -1.13, 15.22], [-1.6, -2.26, 16.82], [-3.2, -3.4, 16.82], [-3.2, -4.53, 18.42], [-1.6, -1.13, 18.42], [-1.6, -2.26, 20.02], [-3.2, -3.4, 20.02], [-3.2, -4.53, 21.62], [-1.6, -1.13, 21.62], [-1.6, -2.26, 23.22], [-3.2, -3.39, 23.22], [-3.2, -4.53, 24.81], [-1.6, -1.14, 24.83], [-1.6, -2.28, 26.43], [-3.2, -3.4, 26.44], [-3.22, -4.79, 27.73], [-1.57, -1.2, 28.15], [-4.8, -7.02, 7.54], [-3.2, 1.09, 7.07], [-3.2, 0.0, 8.79], [-4.8, -5.63, 8.81], [-4.8, -6.79, 10.42], [-3.2, 1.13, 10.41], [-3.2, 0.0, 12.02], [-4.8, -5.66, 12.02], [-4.8, -6.79, 13.62], [-3.2, 1.13, 13.62], [-3.2, 0.0, 15.22], [-4.8, -5.66, 15.22], [-4.8, -6.79, 16.82], [-3.2, 1.13, 16.82], [-3.2, 0.0, 18.42], [-4.8, -5.66, 18.42], [-4.8, -6.79, 20.02], [-3.2, 1.13, 20.02], [-3.2, 0.0, 21.62], [-4.8, -5.66, 21.62], [-4.8, -6.79, 23.22], [-3.2, 1.13, 23.22], [-3.2, -0.01, 24.82], [-4.81, -5.65, 24.83], [-4.81, -6.79, 26.41], [-3.19, 1.15, 26.44], [-3.18, -0.22, 27.74], [-4.83, -5.74, 28.15], [-8.0, -2.5, 7.54], [-3.2, -7.97, 7.07], [-3.2, -9.05, 8.79], [-8.0, -1.1, 8.81], [-8.0, -2.26, 10.42], [-3.2, -7.93, 10.41], [0.0, 0.0, 12.02], [-8.0, -1.13, 12.02], [-8.0, -2.26, 13.62], [-3.2, -7.92, 13.62], [0.0, 0.0, 15.22], [-8.0, -1.13, 15.22], [-8.0, -2.26, 16.82], [-3.2, -7.92, 16.82], [0.0, 0.0, 18.42], [-8.0, -1.13, 18.42], [-8.0, -2.26, 20.02], [-3.2, -7.92, 20.02], [0.0, 0.0, 21.62], [-8.0, -1.13, 21.62], [-8.0, -2.26, 23.22], [-3.2, -7.92, 23.22], [-0.0, -0.01, 24.82], [-8.0, -1.13, 24.83], [-8.01, -2.27, 26.42], [-3.21, -7.89, 26.43], [-6.41, 4.32, 27.72], [-8.01, -1.19, 28.15], [-4.82, -0.69, 50.53], [-7.23, 0.07, 50.5], [-7.22, 0.07, 48.16], [-4.83, -0.68, 48.18], [-3.22, -3.7, 45.72], [-7.22, 0.07, 45.72], [-7.22, 0.07, 43.25], [-6.42, 2.34, 43.25], [-4.82, -0.68, 40.79], [-7.22, 0.07, 40.79], [-7.22, 0.07, 38.33], [-8.02, -2.19, 38.33], [-4.82, -0.68, 35.86], [-7.22, 0.07, 35.86], [-7.21, 0.08, 33.39], [-4.84, -0.69, 33.41], [-4.81, -0.69, 31.01], [-7.2, 0.12, 31.05], [-6.42, -5.21, 50.53], [-8.83, -4.46, 50.5], [-8.82, -4.46, 48.16], [-6.43, -5.21, 48.18], [-1.62, 0.83, 45.72], [-8.82, -4.45, 45.72], [-8.82, -4.45, 43.25], [-8.02, -2.19, 43.25], [-6.42, -5.21, 40.79], [-8.82, -4.45, 40.79], [-8.82, -4.45, 38.33], [-6.42, 2.34, 38.33], [-6.42, -5.21, 35.86], [-8.82, -4.45, 35.86], [-8.82, -4.46, 33.39], [-6.44, -5.21, 33.39], [-6.4, -5.23, 30.96], [-8.88, -4.42, 31.06], [-8.02, -2.2, 50.53], [-4.03, -5.97, 50.5], [-4.02, -5.97, 48.16], [-8.03, -2.19, 48.18], [-6.42, -5.21, 45.72], [-4.02, -5.96, 45.72], [-4.02, -5.96, 43.25], [-3.22, -3.7, 43.25], [-8.02, -2.19, 40.79], [-4.02, -5.96, 40.79], [-4.02, -5.96, 38.33], [-1.62, 0.83, 38.33], [-8.02, -2.19, 35.86], [-4.02, -5.96, 35.86], [-4.01, -5.97, 33.41], [-8.02, -2.19, 33.4], [-8.02, -2.21, 30.97], [-4.01, -5.94, 31.13], [-3.22, -3.7, 50.53], [-5.63, -2.95, 50.5], [-5.62, -2.95, 48.16], [-3.23, -3.7, 48.18], [-8.02, -2.19, 45.72], [-5.62, -2.95, 45.72], [-5.62, -2.95, 43.25], [-4.82, -0.68, 43.25], [-3.22, -3.7, 40.79], [-5.62, -2.95, 40.79], [-5.62, -2.95, 38.33], [-6.42, -5.21, 38.33], [-3.22, -3.7, 35.86], [-5.62, -2.95, 35.86], [-5.64, -2.95, 33.41], [-3.21, -3.7, 33.37], [-3.22, -3.69, 31.0], [-5.66, -2.99, 31.09], [-6.42, 2.33, 50.53], [-2.43, -1.44, 50.5], [-2.42, -1.44, 48.16], [-6.43, 2.34, 48.18], [-4.82, -0.68, 45.72], [-2.42, -1.44, 45.72], [-2.42, -1.44, 43.25], [-1.62, 0.83, 43.25], [-6.42, 2.34, 40.79], [-2.42, -1.44, 40.79], [-2.42, -1.44, 38.33], [-3.22, -3.7, 38.33], [-6.42, 2.34, 35.86], [-2.42, -1.44, 35.86], [-2.4, -1.43, 33.41], [-6.42, 2.34, 33.38], [-6.41, 2.34, 30.89], [-2.47, -1.42, 31.13], [-1.62, 0.82, 50.53], [-4.03, 1.58, 50.5], [-4.02, 1.58, 48.16], [-1.63, 0.83, 48.18], [-6.42, 2.34, 45.72], [-4.02, 1.58, 45.72], [-4.02, 1.58, 43.25], [-6.42, -5.21, 43.25], [-1.62, 0.83, 40.79], [-4.02, 1.58, 40.79], [-4.02, 1.58, 38.33], [-4.82, -0.68, 38.33], [-1.62, 0.83, 35.86], [-4.02, 1.58, 35.86], [-4.03, 1.59, 33.4], [-1.62, 0.83, 33.39], [-1.63, 0.83, 30.98], [-4.0, 1.55, 31.09]], "largest_force_eV_per_A": 0.031}, "notes_on_the_results": {"warnings": ["The joined cell has next to no gap in r²SCAN, so the offsets depend on how the states there are filled."]}, "run_times": ["structure search with the learned potential PET-MAD and D3 (248 atoms): 827 s on 16 vCPUs (AMD EPYC).", "r²SCAN+rVV10 potentials and edges of a bulk crystal in our DFT code, 2 runs (2 atoms): 4 to 6 s each on 16 vCPUs (AMD EPYC, Intel Xeon).", "HSE06 band edges of a bulk crystal in our DFT code (2 atoms): 7 s on 16 vCPUs (Intel Xeon).", "HSE06 band edges of a bulk crystal in our DFT code (2 atoms): 8 s on 16 vCPUs (AMD EPYC).", "r²SCAN+rVV10 relaxation of a slab in our DFT code, 3 runs (108 to 248 atoms): 57 to 639 s each on 16 vCPUs (AMD EPYC).", "r²SCAN+rVV10 single point of a slab in our DFT code, 3 runs (108 to 248 atoms): 50 to 306 s each on 16 vCPUs (AMD EPYC)."]}